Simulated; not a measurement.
{"formula": "SrGa2P2", "space_group": "P6_3/mmc", "property": "lattice thermal conductivity", "of": {"temperature_K": 600}, "method": {"name": "the phonons' Boltzmann equation with three-phonon, four-phonon and isotope scattering, and wave-like tunnelling between branches, on forces from r²SCAN", "program": "The DFT code, phono3py 4.13 and FourPhonon 1.3, with our own scripts for the force constants", "known_error": "In our test of r²SCAN near 300 K on 44 crystals that are bonded in three dimensions, it lay typically 13% above single crystals' measured values and 50% above polycrystals', and one in ten was off by a factor of 2."}, "notes": ["The crystal is taken as perfectly ordered, and any mixing of its elements on one kind of site, as in a solid solution, would usually lower the conductivity, and greatly if their masses differ widely.", "The conductivity is a mean over directions, for the perfect lattice as it is at 0 K, whether or not that survives to this temperature.", "The force constants were fitted to the forces in 68 randomly displaced supercells, with Born charges found by perturbation theory with r²SCAN.", "The strongest bonds set the cubic forces' share, which says little of a loosely held atom.", "The carriers' medians are weighted by the heat that each mode carries, and that of the free path needn't be the product of the other two. These medians follow whichever modes still carry the heat, so more scattering can raise them.", "Branches are counted from the lowest at each wavevector.", "The phonons' mesh has 867 wavevectors, and a listed mode's share of the heat is that of all its equivalent wavevectors together. The modes nearest Γ also stand for the longer waves that the mesh misses, so their shares, and those of the lowest frequencies, depend on the mesh.", "Tunnelling between branches is in the conductivity, and is left out of the shares of the heat and of the medians.", "Wavevectors q are in the reciprocal axes of the conventional cell."], "caution": "Some of these results are doubtful; see the notes after them.", "values": {"conductivity_W_per_m_K": 4.9, "conductivity_by_axis_W_per_m_K": {"a": 5.5, "b": 5.5, "c": 3.6}, "isotopically_pure_conductivity_W_per_m_K": 4.9, "conductivity_in_100_nm_grains_W_per_m_K": 3.5, "conductivity_by_axis_within_one_100_nm_grain_W_per_m_K": {"a": 3.9, "b": 3.9, "c": 2.6}, "frequency_below_which_heat_is_carried_in_100_nm_grains_cm-1": {"50%": 87, "90%": 147}, "percent_of_heat_by_the_lowest_three_branches_in_100_nm_grains": 41, "lattice_thermal_diffusivity_mm2_per_s": 2.7, "isochoric_heat_capacity_MJ_per_m3_K": 1.81, "heat_carriers": {"median_free_path_nm": 22, "median_speed_km_per_s": 2.8, "median_lifetime_ps": 9.1, "percent_of_heat_capacity_that_carries_half_the_heat": 1.9}, "frequency_below_which_heat_is_carried_cm-1": {"50%": 72, "90%": 138}, "percent_of_heat_by_frequency_cm-1": {"0 to 20": 7, "20 to 40": 17, "40 to 60": 15, "60 to 80": 15, "80 to 100": 20, "100 to 120": 10, "120 to 140": 7, "140 to 160": 4, "over 160": 5}, "percent_of_heat_by_branch": {"1": 14, "2": 18, "3": 20, "4": 7, "5": 11, "6": 4, "7 to 30": 26}, "modes_that_carry_the_most_heat": [{"branch": 2, "at": "q = (1/17, 0, 0)", "equivalent_wavevectors": 6, "frequency_cm-1": 19, "speed_km_per_s": 3.2, "lifetime_ps": 100, "percent_of_heat": 4.8}, {"branch": 3, "at": "q = (1/17, 0, 0)", "equivalent_wavevectors": 6, "frequency_cm-1": 32, "speed_km_per_s": 5.5, "lifetime_ps": 32, "percent_of_heat": 4.3}, {"branch": 2, "at": "q = (1/17, 0, 1/3)", "equivalent_wavevectors": 12, "frequency_cm-1": 30, "speed_km_per_s": 3.2, "lifetime_ps": 41, "percent_of_heat": 4.0}, {"branch": 3, "at": "q = (1/17, 1/17, 0)", "equivalent_wavevectors": 6, "frequency_cm-1": 54, "speed_km_per_s": 5.0, "lifetime_ps": 37, "percent_of_heat": 3.3}, {"branch": 1, "at": "q = (1/17, 0, 0)", "equivalent_wavevectors": 6, "frequency_cm-1": 19, "speed_km_per_s": 3.2, "lifetime_ps": 52, "percent_of_heat": 2.4}, {"branch": 5, "at": "q = (1/17, 0, 1/3)", "equivalent_wavevectors": 12, "frequency_cm-1": 48, "speed_km_per_s": 4.2, "lifetime_ps": 13, "percent_of_heat": 2.0}, {"branch": 5, "at": "q = (1/17, 1/17, 1/3)", "equivalent_wavevectors": 12, "frequency_cm-1": 65, "speed_km_per_s": 5.0, "lifetime_ps": 11, "percent_of_heat": 2.0}, {"branch": 3, "at": "q = (0, 0, 1/3)", "equivalent_wavevectors": 2, "frequency_cm-1": 37, "speed_km_per_s": 5.5, "lifetime_ps": 31, "percent_of_heat": 2.0}], "heat_capacity_weighted_anharmonic_linewidth_percent_of_frequency": 2.1, "cubic_forces_at_classical_thermal_displacements_percent_of_harmonic": 25, "four_phonon_percent_of_heat_carrying_phonons_scattering": 13, "tunnelling_percent_of_conductivity": 4}, "structure": {"cell": {"a": 3.909, "c": 16.894}, "sites": [["Sr", "2a", 0, 0, 0], ["Ga", "4f", "1/3", "2/3", 0.1776], ["P", "4f", "1/3", "2/3", 0.6213]], "relaxed_in": "r²SCAN", "starting_structure": "a guess, made by putting other elements into another crystal's structure, and relaxing or resizing it with learned potentials"}, "ground_state": {"method": "r²SCAN", "program": "dft", "energy_above_hull_meV_per_atom": 12, "magnetic_order": "none"}, "notes_on_the_results": {"notes": ["The conductivity would be 16% higher without four-phonon scattering, and 2% lower in the relaxation-time approximation.", "Our own correction for the longest sound waves, which phono3py's mesh samples poorly, gives 10% of the conductivity.", "The grains' walls are taken to scatter every phonon. The conductivity in grains includes 0.18 W/(m K) of tunnelling, which was calculated again with the walls' scattering added to the modes' widths. The values by axis within one grain include tunnelling.", "Tunnelling isn't calculated again for the mean values without four-phonon scattering and with one isotope of each element, but is held at 0.17 W/(m K).", "By the fitted force constants, the lowest optical mode at Γ is 54 cm⁻¹, moving the atoms mostly perpendicular to c, with 44% of its kinetic energy on Sr, 39% on Ga and 17% on P; and the lowest mode of the waves that double the cell, at A, is 32 cm⁻¹, moving the atoms mostly perpendicular to c, with 48% of its kinetic energy on Ga, 32% on Sr and 20% on P. Under 40 cm⁻¹ the fit can be off by tens of cm⁻¹, and can hide a weak instability. A mode can be low because its atoms are heavy, so these shares needn't show which atom is held most loosely.", "A separate calculation of its harmonic spectrum, by frozen waves, found no imaginary mode at its own wavevectors.", "The remaining notes are on the crystal's structure and ground state.", "The crystal lies 12 meV per atom above another structure of this formula, one built by analogy with a form of SrGa₂As₂, in space group P2/m.", "In r²SCAN, a gap as narrow as this crystal's is often half the real one, or less."]}, "run_times": {"this_property": ["Drawing of randomly displaced supercells: 1 s on 4 vCPUs (AMD EPYC).", "r²SCAN single point, 72 runs: from 11 s (30 atoms, 32 k-points) to 75 s (50 atoms, 28 k-points) on 16 vCPUs, summing to 39 min.", "r²SCAN DFPT permittivity and Born charges with their ground state (10 atoms, 128 k-points, 363-point k-mesh for the density and further k-points of its own for the field's response): 31 s on 16 vCPUs (AMD EPYC).", "phono3py and FourPhonon, phonon Boltzmann transport with three-phonon scattering and randomly sampled four-phonon processes, after a fit of force constants to given forces (10 atoms, 867 three-phonon q-points): 2.1 min on 16 vCPUs (AMD EPYC).", "Together these used 11 vCPU-hours."]}}